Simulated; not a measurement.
{"formula": "Ti8NiAg3", "space_group": "P4/mmm", "property": "plasma frequency and Fermi velocity", "method": {"name": "r²SCAN", "program": "The DFT code and BoltzTraP2 26.3.1", "known_error": "In our tests on 28 metals, its plasma frequencies missed the measured ones by 13% in the median and were mostly too high, most of all in the magnets Fe and FeSn, at 1.7 and 2.6 times the measured."}, "notes": ["BoltzTraP2 interpolated the bands from 990 irreducible k-points. The sums over the Fermi surface are at 300 K, without spin–orbit coupling. The plasma frequency is Drude's, unscreened. All electrons are taken to have one mean free path λ, which isn't calculated. Correlations that make electrons heavier are left out.", "These are the figures of the magnetic order that is given, and can change much with that order."], "caution": "The crystal's structure or ground state is in some doubt; see the notes after the results.", "structure": {"cell": {"a": 2.954, "c": 22.61}, "sites": [["Ti", "2g", 0, 0, 0.15], ["Ti", "2g", 0, 0, 0.3286], ["Ti", "2h", 0.5, 0.5, 0.0682], ["Ti", "2h", 0.5, 0.5, 0.4104], ["Ni", "1a", 0, 0, 0], ["Ag", "1b", 0, 0, 0.5], ["Ag", "2h", 0.5, 0.5, 0.2391]], "relaxed_in": "r²SCAN", "starting_structure": "a guess, made by putting other elements into another crystal's structure, and relaxing or resizing it with learned potentials"}, "values": {"plasma_frequency_eV": 2.77, "rms_fermi_velocity_1e5_m_per_s": 3.08, "resistivity_times_mean_free_path_1e-16_ohm_m2": 21.5, "lowest_plasma_frequency_eV": 2.6, "highest_plasma_frequency_eV": 2.86, "resistivity_times_mean_free_path_along_best_axis_1e-16_ohm_m2": 20.6, "resistivity_times_mean_free_path_along_worst_axis_1e-16_ohm_m2": 23.5}, "ground_state": {"method": "r²SCAN", "program": "dft", "energy_above_hull_meV_per_atom": 0, "magnetic_order": "antiferromagnetic", "kind_of_order_is_decided_in_this_method": false}, "notes_on_the_results": {"notes": ["The plasma frequency is 2.86 eV in the ab plane and 2.60 along c, with a root mean square of 2.77. On their own k-mesh, these sums have 0.51 states per eV and atom at the Fermi level.", "The resistivity times λ is 20.6 × 10⁻¹⁶ Ω m² in the ab plane and 23.5 along c, with a harmonic mean of 21.5.", "The remaining notes are on the crystal's structure and ground state.", "The magnetic order is undecided, since the lowest states are too close to rank with confidence. Only some starts reach its moments, and DFT often gives such a metal moments that the real one lacks, so this one's may not be real."]}, "run_times": {"this_property": ["r²SCAN single point with band energies, 11 runs (24 atoms, 288 k-points, spin-polarised): from 67 s (bands at 36 k-points) to 4.0 min (bands at 320 k-points) on 16 vCPUs, summing to 33 min.", "BoltzTraP2, band interpolation and Boltzmann transport, 5 runs (24 atoms, 32 bands): from 6 s (36 irreducible k-points) to 17 s (990 irreducible k-points) on 4 vCPUs (AMD EPYC), summing to 49 s.", "Together these used 8.7 vCPU-hours."]}}